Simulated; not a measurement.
{"formula": "Eu3B2S6", "space_group": "C2/c", "property": "Bader charges", "method": {"name": "r²SCAN, with Bader's analysis of the density", "program": "our DFT code", "known_error": "In our tests on over 100 crystals, our DFT code's and VASP's mean charges of an element differed by 0.01 e in the median, and by about 0.3 e at most, in perchlorates, where our DFT code's match a calculation with all the electrons."}, "notes": ["A Bader charge is not an oxidation state: in a salt it's usually smaller, and in an alloy it also counts how the atoms share the space.", "Our own script averages the atoms' charges, and gives any maximum of the density on a bond between two like atoms of a non-metal or metalloid to those atoms.", "The remaining notes are on the crystal's structure and ground state.", "r²SCAN can make the volume of a compound of divalent Eu 5% too small.", "r²SCAN puts europium's filled 4f states too high, so the real gap may be much wider than r²SCAN's.", "r²SCAN can choose the wrong magnetic order, or give one to a crystal that really has none."], "structure": {"cell": {"a": 10.01, "b": 6.553, "c": 15.227, "beta": 102.5}, "sites": [["Eu", "4e", 0, 0.018, 0.25], ["Eu", "8f", 0.1628, 0.488, 0.5868], ["B", "8f", 0.138, 0.3947, 0.8653], ["S", "8f", 0.0724, 0.1975, 0.9309], ["S", "8f", 0.11, 0.34, 0.3932], ["S", "8f", 0.2227, 0.3037, 0.7787]], "relaxed_in": "r²SCAN", "starting_structure": "a guess, made by putting other elements into another crystal's structure, and relaxing or resizing it with learned potentials"}, "values": {"mean_charges_e": {"Eu": 1.52, "B": 1.71, "S": -1.33}, "mean_basin_volumes_Å3": {"Eu": 19.8, "B": 4.5, "S": 29.2}}, "ground_state": {"method": "r²SCAN", "program": "our DFT code", "energy_above_hull_meV_per_atom": 0, "magnetic_order": "ferromagnetic"}, "run_times": {"this_property": ["Our DFT code, r²SCAN single point with Bader charges (22 atoms, 100 k-points, spin-polarised): 2.5 min on 16 vCPUs (Intel Xeon)."]}}